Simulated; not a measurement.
{"series": "Wet etching by H₃O⁺ (hydrolysis), with 6 further water molecules: SiF₃ bound to another Si through O", "what_changes": "the group that leaves", "about": "These values are gathered from the members' own records, and the series may have further members that aren't given here. A pair of members is compared in the methods that have both. The methods disagree on it if two put it in opposite orders, each by more than any stated margin, and it's otherwise too close to tell if one is within that margin. Signs are counted likewise. A percentage is null where the mean size is within the margin. Agreement between methods doesn't show that they're right.", "quantities": [{"quantity": "the free-energy barrier at 25 °C, in kJ/mol, as the largest rise from the separate reactants, their complex or an intermediate", "methods_and_checks": ["Each cluster is a free molecule, whose name gives the bond that breaks after a dash, or as atoms 1 and 2 of its SMILES, and one step's rate isn't a film's etch rate. The functionals' values are def2-TZVPD single points by PySCF 2.15.1, in SMD water unless another continuum is named, on B3LYP-D4's structures, which a learned potential proposed, and with B3LYP-D4's vibrations. Any CCSD(T) is Psi4 1.11's DLPNO, with MP2's correction to the basis limit and ωB97M-V's solvation. The separate reactants are the cluster alone, and the etchant with its waters, each at 1 mol/L but for water, which is pure. Every method's barrier is along the path whose top is the lowest found by ωB97M-V, though it may start from a minimum beside that path, and every method's highest free energy is on that same path, which needn't be the lowest by the other methods. These calculations missed their check against measurements. ωB97M-V's barriers are 13 kJ/mol (17%) off on average for molecules in water, and order 49 of 53 clearly different pairs rightly, but its differences are about as far off as the measured ones are large. Against films' etch rates it's 27 kJ/mol (30%) off for Si, Ge and their compounds, and 44 (54%) too low for metals' oxides. It orders only 24 of 35 clear pairs of films rightly, and wrongly makes nitride faster than silica in dilute HF, and Ge slower than Si in H₂O₂.", "H₃O⁺ has to stay beside the bond, and one of its own few waters attacks, so its barrier is probably higher than in a bath. ", "Water's own path also runs in such a bath, so a barrier above water's doesn't mean that this etchant slows the step."], "members": [{"member": "SiF₃–OSiH₃", "note": "Associative. Its record lists a doubt.", "PBE0-D3(BJ)": 43.0, "r²SCAN-D4": 38.8, "LC-ωPBE-D3(BJ)": 50.4, "ωB97M-V in C-PCM": 59.4}, {"member": "SiF₃–OSi(OH)₃", "note": "Associative.", "PBE0-D3(BJ)": 45.4, "r²SCAN-D4": 39.5, "LC-ωPBE-D3(BJ)": 52.2, "ωB97M-V in C-PCM": 63.1}]}, {"quantity": "the path's highest free energy above the separate reactants at 25 °C, in kJ/mol", "methods_and_checks": ["Each cluster is a free molecule, whose name gives the bond that breaks after a dash, or as atoms 1 and 2 of its SMILES, and one step's rate isn't a film's etch rate. The functionals' values are def2-TZVPD single points by PySCF 2.15.1, in SMD water unless another continuum is named, on B3LYP-D4's structures, which a learned potential proposed, and with B3LYP-D4's vibrations. Any CCSD(T) is Psi4 1.11's DLPNO, with MP2's correction to the basis limit and ωB97M-V's solvation. The separate reactants are the cluster alone, and the etchant with its waters, each at 1 mol/L but for water, which is pure. Every method's barrier is along the path whose top is the lowest found by ωB97M-V, though it may start from a minimum beside that path, and every method's highest free energy is on that same path, which needn't be the lowest by the other methods. These calculations missed their check against measurements. ωB97M-V's barriers are 13 kJ/mol (17%) off on average for molecules in water, and order 49 of 53 clearly different pairs rightly, but its differences are about as far off as the measured ones are large. Against films' etch rates it's 27 kJ/mol (30%) off for Si, Ge and their compounds, and 44 (54%) too low for metals' oxides. It orders only 24 of 35 clear pairs of films rightly, and wrongly makes nitride faster than silica in dilute HF, and Ge slower than Si in H₂O₂.", "H₃O⁺ has to stay beside the bond, and one of its own few waters attacks, so its barrier is probably higher than in a bath. ", "Water's own path also runs in such a bath, so a barrier above water's doesn't mean that this etchant slows the step."], "members": [{"member": "SiF₃–OSiH₃", "PBE0-D3(BJ)": 43.0, "r²SCAN-D4": 38.8, "LC-ωPBE-D3(BJ)": 50.4, "ωB97M-V in C-PCM": 59.4}, {"member": "SiF₃–OSi(OH)₃", "PBE0-D3(BJ)": 45.4, "r²SCAN-D4": 39.5, "LC-ωPBE-D3(BJ)": 52.2, "ωB97M-V in C-PCM": 63.1}]}]}